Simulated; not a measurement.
{"material": "F-43m ScAuSn(100) on R-3m CuAlO₂(01-12)", "family": "junctions of semiconductors and insulators", "design": {"substrate": "CuAlO2", "film": "ScAuSn", "fit": 1}, "method": "One abrupt interface between two stoichiometric slabs in vacuum, at 0 K, with the film strained to the substrate. Indices are on the axes of each space group's standard setting. Each crystal was relaxed beforehand in r²SCAN+rVV10 in VASP. The learned potential PET-MAD ranked its faces and endings, and with D3 chose the arrangement, and but for magnetic metals and some other magnets set the film's thinning and inner displacements and each slab's far face, which DFT holds as they are. r²SCAN+rVV10 in our DFT code (PAW, 480 eV, dipole correction) relaxed up to 6 Å on each side of the interface, and the same atoms of each slab alone, for up to three pairs of endings. The values are those of the pair with the highest work of separation less the cost of its two cuts, which is the potential's less what the bare slabs gain in DFT. Band edges are those of the unstrained bulk crystals in HSE06, plus any spin–orbit shift from r²SCAN in VASP, lined up by the atoms' potentials in each slab's middle, and followed to the interface along any field there.", "check_against_measurements": {"summary": "The valence offsets were compared with published measurements on 103 pairs, whatever face was measured, and the conduction offsets on 40, many of them derived from measured gaps. They were 0.91 and 0.93 eV off (root mean square). Half of the valence offsets were within 0.38 eV, but 19 missed by over 1 eV, and the worst by 3.9 eV. Sorted afterwards, those with a face that is said to be made neutral by a partly filled plane, or with a warning of a field, did no better than predicting no change, and those with a gap of over 6 eV were about 1.2 eV off. The work and the dipole are unchecked. About a fifth of the library was added after this comparison: most of its magnets, ordered alloys and semimetals, every crystal of over 24 atoms, and those with Pr, Nd or a noble gas.", "properties": {"valence offset": {"bar": "missed, with a mean error in a change of 0.92 eV, against a bar of 0.35 and 1.76 for predicting no change", "least_change_taken_as_resolved": "0.95 eV"}, "conduction offset": {"bar": "missed, with a mean error in a change of 0.70 eV, against a bar of 0.35 and 1.42 for predicting no change", "least_change_taken_as_resolved": "0.95 eV"}}}, "known_limit": "Our DFT code often warns that a k-mesh, which is shifted off Γ, lacks the crystal's symmetry. For 107 bulk crystals with that warning, the HSE06 gaps were within 0.1 eV of VASP's. Its effect on the slabs is untested.", "warnings": ["Nothing tests how far the two crystals would react in time, or whether this interface could be grown. Other faces, endings or oxygen contents can give very different values."], "caution": "Some of these results are doubtful; see the notes after them.", "substrate": {"formula": "CuAlO2", "space_group": "R-3m", "lattice_lengths_A": [2.834, 2.834, 16.945], "face": "(01-12)", "cells_in_the_ending": 1, "outer_planes_before_relaxing": "O, CuAl at 0.5 Å, O at 1.0 Å, O at 2.4 Å", "on_the_relaxed_bare_face": "each element's outermost atom lies at a depth of 0.0 Å for O, 0.5 Å for Cu and 0.6 Å for Al", "hse06_gap_eV": 3.5, "r2scan_rvv10_gap_without_spin_orbit_coupling_eV": 2.24, "spin_orbit_coupling_included": true, "bare_ionisation_energy_eV": 5.93, "bare_electron_affinity_eV": 2.43}, "film": {"formula": "ScAuSn", "space_group": "F-43m", "lattice_lengths_A": [6.45, 6.45, 6.45], "face": "(100)", "cells_in_the_ending": 2, "outer_planes_before_relaxing": "Au, Sc₂Sn₂ at 1.6 Å", "on_the_relaxed_bare_face": "each element's outermost atom lies at a depth of 0.0 Å for Au, 1.1 Å for Sn and 1.2 Å for Sc", "note": "The lattice lengths are the unstrained crystal's, and the bare levels the strained film's.", "hse06_gap_eV": 0.16, "r2scan_rvv10_gap_without_spin_orbit_coupling_eV": 0.22, "spin_orbit_coupling_included": true, "bare_ionisation_energy_eV": 3.91, "bare_electron_affinity_eV": 3.75}, "fit": "4 cells of ScAuSn(100) on 5 of CuAlO₂(01-12), with [010] along [20-2-1], in 83.3 Å² and 244 atoms; the film is strained by +1.9% and −1.7% in the plane and +0.1% along its normal", "values": {"valence_offset_eV": 2.31, "conduction_offset_eV": -1.03, "work_of_separation_J_per_m2": 1.11, "shortest_distance_across_A": 2.05, "interface_dipole_eV": 0.29, "alignment": "straddling (type I), with the lower conduction edge in ScAuSn and the higher valence edge in ScAuSn"}, "standard_errors": {}, "definitions": {"valence_offset_eV": "The film's valence edge less the substrate's.", "conduction_offset_eV": "The film's conduction edge less the substrate's.", "work_of_separation_J_per_m2": "The energy to part the interface into two relaxed slabs, with the film still strained.", "shortest_distance_across_A": "The shortest distance between an atom of the substrate and one of the film.", "interface_dipole_eV": "How far joining raises the film's levels against the substrate's, from where a common vacuum level puts them."}, "search": ["the learned potential PET-MAD, with D3's dispersion, relaxed 32 placings, and has a work of separation of 1.08 J/m² for this one", "CuAlO₂ ends, before relaxing and in one cell of its face, in O, CuAl at 0.5 Å, O at 1.0 Å, O at 2.4 Å", "ScAuSn(100) is made neutral by a partly filled outer plane, and ends, before relaxing and in 2 cells of its face, in Au, Sc₂Sn₂ at 1.6 Å"], "other_endings": [], "bonding": "shortest distance across 2.05 Å (Sc–O, the film's atom first); contacts within 1.17 times their covalent radii and 0.7 Å of both atoms' shortest: Sc–O 3.6 per nm² at 2.05–2.15 Å, Au–Cu 4.8 per nm² at 2.49–2.82 Å, Sn–Cu 3.6 per nm² at 2.50–2.75 Å, Au–Al 1.2 per nm² at 2.83 Å", "structure": {"cell_A": [[2.834, 5.881, 0.0], [-11.337, 5.881, 0.0], [0.0, 0.0, 53.76]], "symbols": "O Cu Al O O Cu Al O O Cu Al O O Cu Al O O Cu Al O O Cu Al O O Cu Al O O Cu Al O O Cu Al O O Cu Al O O Cu Al O O Cu Al O O Cu Al O O Cu Al O O Cu Al O O Cu Al O O Cu Al O O Cu Al O O Cu Al O O Cu Al O O Cu Al O O Cu Al O O Cu Al O O Cu Al O O Cu Al O O Cu Al O O Cu Al O O Cu Al O O Cu Al O O Cu Al O O Cu Al O O Cu Al O O Cu Al O O Cu Al O O Cu Al O O Cu Al O O Cu Al O O Cu Al O O Cu Al O O Cu Al O Au Sc Sn Sc Sn Au Au Sc Sn Sc Sn Au Au Sc Sn Sc Sn Au Au Sc Sn Sc Sn Au Au Sc Sn Sc Sn Au Au Sc Sn Sc Sn Au Au Sc Sn Sc Sn Au Au Sc Sn Sc Sn Au Au Sc Sn Sc Sn Au Au Sc Sn Sc Sn Au Au Sc Sn Sc Sn Au Au Sc Sn Sc Sn Au Au Sc Sn Sc Sn Au Au Sc Sn Sc Sn Au", "substrate_atoms": 160, "positions_from_the_learned_potential_A": [[-7.09, 8.7, 6.59], [-7.09, 6.91, 7.08], [-8.5, 9.67, 7.16], [-7.09, 10.97, 7.5], [-8.5, 9.42, 8.99], [-8.5, 7.63, 9.46], [-7.09, 10.59, 9.43], [-8.5, 11.73, 9.94], [-7.09, 10.14, 11.29], [-7.09, 8.35, 11.8], [-8.5, 11.29, 11.8], [-7.09, 6.56, 12.32], [-8.5, 10.82, 13.64], [-8.5, 9.03, 14.15], [-7.09, 6.09, 14.15], [-8.5, 7.24, 14.67], [-9.92, 5.62, 15.99], [-7.09, 9.71, 16.51], [-8.5, 6.77, 16.51], [-7.09, 7.92, 17.03], [-8.5, 6.3, 18.35], [-8.5, 10.4, 18.87], [-7.09, 7.45, 18.87], [-8.5, 8.6, 19.4], [-7.1, 6.96, 20.72], [-9.92, 5.18, 21.16], [-8.5, 8.12, 21.22], [-7.03, 9.27, 21.7], [-8.54, 7.74, 23.11], [-8.17, 6.77, 24.7], [-7.07, 8.85, 23.47], [-8.43, 10.06, 23.85], [-4.25, 8.7, 6.59], [-4.25, 6.91, 7.08], [-5.67, 9.67, 7.16], [-7.09, 5.09, 7.5], [-5.67, 9.42, 8.99], [-5.67, 7.63, 9.46], [-7.09, 4.71, 9.43], [-8.5, 5.85, 9.94], [-7.09, 4.25, 11.29], [-4.25, 8.35, 11.8], [-8.5, 5.41, 11.8], [-4.25, 6.56, 12.32], [-8.5, 4.94, 13.64], [-5.67, 9.03, 14.15], [-4.25, 6.09, 14.15], [-5.67, 7.24, 14.67], [-7.09, 5.62, 15.99], [-7.09, 3.83, 16.51], [-5.67, 6.77, 16.51], [-4.25, 7.92, 17.03], [-5.67, 6.3, 18.35], [-8.5, 4.51, 18.87], [-4.25, 7.45, 18.87], [-5.66, 8.6, 19.41], [-4.23, 6.99, 20.71], [-7.11, 5.17, 21.22], [-5.66, 8.07, 21.24], [-4.27, 9.3, 21.85], [-5.67, 7.55, 23.06], [-5.72, 6.27, 24.78], [-4.26, 8.73, 23.65], [-5.74, 9.31, 24.65], [-4.25, 2.82, 6.59], [-1.42, 6.91, 7.08], [-5.67, 3.79, 7.16], [-4.25, 5.09, 7.5], [-5.67, 3.54, 8.99], [-2.83, 7.63, 9.46], [-4.25, 4.71, 9.43], [-5.67, 5.85, 9.94], [-4.25, 4.25, 11.29], [-4.25, 2.47, 11.8], [-5.67, 5.41, 11.8], [-1.42, 6.56, 12.32], [-5.67, 4.94, 13.64], [-5.67, 3.15, 14.15], [-1.42, 6.09, 14.15], [-2.83, 7.24, 14.67], [-4.25, 5.62, 15.99], [-4.25, 3.83, 16.51], [-2.83, 6.77, 16.51], [-1.42, 7.92, 17.03], [-2.83, 6.3, 18.35], [-5.67, 4.51, 18.87], [-1.42, 7.45, 18.87], [-2.84, 8.61, 19.4], [-1.41, 7.01, 20.72], [-4.24, 5.21, 21.19], [-2.85, 8.15, 21.23], [-4.28, 3.44, 21.74], [-2.82, 7.66, 23.07], [-2.8, 5.9, 23.77], [-4.26, 3.02, 23.53], [-5.66, 3.85, 24.43], [-9.92, 8.7, 6.59], [-9.92, 6.91, 7.08], [-0.0, 3.79, 7.16], [1.42, 5.09, 7.5], [-0.0, 3.54, 8.99], [0.0, 1.75, 9.46], [1.42, 4.71, 9.43], [-0.0, 5.85, 9.94], [1.42, 4.25, 11.29], [-9.92, 8.35, 11.8], [0.0, 5.41, 11.8], [-9.92, 6.56, 12.32], [0.0, 4.94, 13.64], [-0.0, 3.15, 14.15], [-9.92, 6.09, 14.15], [-0.0, 1.36, 14.67], [1.42, 5.62, 15.99], [1.42, 3.83, 16.51], [0.0, 0.89, 16.51], [-9.92, 7.92, 17.03], [-0.0, 0.42, 18.35], [-0.0, 4.51, 18.87], [-9.92, 7.45, 18.87], [-0.0, 2.73, 19.39], [-9.94, 6.99, 20.74], [1.42, 5.23, 21.2], [-0.0, 2.29, 21.23], [1.4, 3.44, 21.7], [0.01, 1.94, 23.18], [0.03, 0.11, 23.57], [1.44, 3.15, 23.53], [-0.01, 4.19, 24.21], [-1.42, 2.82, 6.59], [-1.42, 1.03, 7.08], [-2.83, 3.79, 7.16], [-1.42, 5.09, 7.5], [-2.84, 3.54, 8.99], [-2.83, 1.75, 9.46], [-1.42, 4.71, 9.43], [-2.83, 5.85, 9.94], [-1.42, 4.25, 11.29], [-1.42, 2.47, 11.8], [-2.83, 5.41, 11.8], [1.42, 6.56, 12.32], [-2.83, 4.94, 13.64], [-2.83, 3.15, 14.15], [1.42, 6.09, 14.15], [0.0, 7.24, 14.67], [-1.42, 5.62, 15.99], [-1.42, 3.83, 16.51], [0.0, 6.77, 16.51], [-1.42, 2.04, 17.03], [-0.0, 6.3, 18.35], [-2.83, 4.51, 18.87], [-1.42, 1.57, 18.87], [-2.83, 2.73, 19.39], [-1.41, 1.14, 20.74], [-1.41, 5.23, 21.22], [-2.83, 2.29, 21.21], [-1.42, 3.46, 21.75], [-2.81, 1.85, 23.06], [-0.02, 5.97, 23.6], [-1.45, 3.09, 23.59], [-2.9, 4.08, 24.16], [1.6, 6.16, 47.17], [-0.72, 5.35, 45.94], [-8.99, 9.68, 46.19], [-10.26, 6.97, 45.93], [-1.98, 2.64, 46.19], [0.18, 3.22, 44.42], [-6.91, 10.57, 44.44], [-1.95, 2.49, 42.81], [-10.44, 6.89, 42.82], [-9.02, 9.84, 42.81], [-6.2, 8.37, 42.83], [1.6, 6.16, 41.22], [-8.32, 7.63, 41.22], [-6.2, 8.36, 39.59], [-9.03, 9.84, 39.62], [-10.45, 6.89, 39.59], [-1.94, 2.48, 39.62], [0.18, 3.22, 37.99], [-6.9, 10.57, 37.99], [-1.95, 2.48, 36.36], [-10.45, 6.89, 36.39], [-9.03, 9.83, 36.36], [-0.53, 5.42, 36.39], [1.6, 6.16, 34.76], [-8.32, 7.63, 34.76], [-6.2, 8.36, 33.13], [-9.03, 9.84, 33.17], [-10.45, 6.89, 33.13], [-7.61, 5.42, 33.17], [0.18, 3.22, 31.53], [-6.9, 10.57, 31.53], [-7.56, 5.4, 29.94], [-10.45, 6.89, 30.01], [-9.05, 9.85, 30.0], [-0.61, 5.39, 29.9], [1.54, 6.12, 28.4], [-8.22, 7.66, 28.53], [-0.3, 4.7, 26.28], [-8.98, 9.78, 26.94], [-10.54, 7.32, 27.02], [-1.95, 2.34, 26.72], [-9.89, 5.26, 25.7], [-4.07, 9.1, 47.17], [-6.38, 8.29, 45.94], [-3.32, 6.74, 46.19], [-4.59, 4.03, 45.93], [-7.65, 5.58, 46.19], [-5.49, 6.16, 44.42], [-1.24, 7.63, 44.44], [-7.62, 5.43, 42.81], [-4.78, 3.95, 42.82], [-3.36, 6.9, 42.81], [-0.53, 5.43, 42.83], [-4.07, 9.1, 41.22], [-2.65, 4.69, 41.22], [-0.53, 5.42, 39.59], [-3.36, 6.89, 39.62], [-4.78, 3.95, 39.59], [-7.61, 5.42, 39.62], [-5.49, 6.16, 37.99], [-1.24, 7.63, 37.99], [-7.61, 5.42, 36.36], [-4.78, 3.95, 36.39], [-3.36, 6.89, 36.36], [-6.2, 8.36, 36.39], [-4.07, 9.1, 34.76], [-2.65, 4.69, 34.76], [-0.53, 5.42, 33.13], [-3.36, 6.89, 33.17], [-4.78, 3.95, 33.13], [-1.94, 2.48, 33.17], [-5.49, 6.16, 31.53], [-1.24, 7.63, 31.53], [-1.97, 2.5, 29.88], [-4.77, 3.94, 29.89], [-3.36, 6.89, 29.84], [-6.09, 8.41, 29.98], [-4.04, 9.13, 28.2], [-2.69, 4.64, 28.17], [-6.19, 8.54, 26.55], [-3.8, 6.74, 26.66], [-4.86, 3.97, 26.34], [-7.42, 5.69, 26.83], [-1.35, 7.16, 25.8]], "relaxed_positions_A": [[-7.09, 8.7, 6.59], [-7.09, 6.91, 7.08], [-8.5, 9.67, 7.16], [-7.09, 10.97, 7.5], [-8.5, 9.42, 8.99], [-8.5, 7.63, 9.46], [-7.09, 10.59, 9.43], [-8.5, 11.73, 9.94], [-7.09, 10.14, 11.29], [-7.09, 8.35, 11.8], [-8.5, 11.29, 11.8], [-7.09, 6.56, 12.32], [-8.5, 10.82, 13.64], [-8.5, 9.03, 14.15], [-7.09, 6.09, 14.15], [-8.5, 7.24, 14.67], [-9.92, 5.62, 15.99], [-7.09, 9.71, 16.51], [-8.5, 6.77, 16.51], [-7.09, 7.92, 17.03], [-8.5, 6.3, 18.35], [-8.5, 10.4, 18.87], [-7.09, 7.45, 18.87], [-8.5, 8.6, 19.39], [-7.1, 6.95, 20.71], [-9.92, 5.18, 21.17], [-8.5, 8.11, 21.23], [-7.03, 9.27, 21.7], [-8.55, 7.74, 23.11], [-8.17, 6.81, 24.76], [-7.07, 8.82, 23.48], [-8.43, 10.06, 23.82], [-4.25, 8.7, 6.59], [-4.25, 6.91, 7.08], [-5.67, 9.67, 7.16], [-7.09, 5.09, 7.5], [-5.67, 9.42, 8.99], [-5.67, 7.63, 9.46], [-7.09, 4.71, 9.43], [-8.5, 5.85, 9.94], [-7.09, 4.25, 11.29], [-4.25, 8.35, 11.8], [-8.5, 5.41, 11.8], [-4.25, 6.56, 12.32], [-8.5, 4.94, 13.64], [-5.67, 9.03, 14.15], [-4.25, 6.09, 14.15], [-5.67, 7.24, 14.67], [-7.09, 5.62, 15.99], [-7.09, 3.83, 16.51], [-5.67, 6.77, 16.51], [-4.25, 7.92, 17.03], [-5.67, 6.3, 18.35], [-8.5, 4.51, 18.87], [-4.25, 7.45, 18.87], [-5.66, 8.6, 19.4], [-4.23, 6.99, 20.7], [-7.1, 5.17, 21.2], [-5.65, 8.07, 21.25], [-4.26, 9.3, 21.84], [-5.65, 7.55, 23.04], [-5.72, 6.31, 24.81], [-4.25, 8.73, 23.64], [-5.72, 9.31, 24.63], [-4.25, 2.82, 6.59], [-1.42, 6.91, 7.08], [-5.67, 3.79, 7.16], [-4.25, 5.09, 7.5], [-5.67, 3.54, 8.99], [-2.83, 7.63, 9.46], [-4.25, 4.71, 9.43], [-5.67, 5.85, 9.94], [-4.25, 4.25, 11.29], [-4.25, 2.47, 11.8], [-5.67, 5.41, 11.8], [-1.42, 6.56, 12.32], [-5.67, 4.94, 13.64], [-5.67, 3.15, 14.15], [-1.42, 6.09, 14.15], [-2.83, 7.24, 14.67], [-4.25, 5.62, 15.99], [-4.25, 3.83, 16.51], [-2.83, 6.77, 16.51], [-1.42, 7.92, 17.03], [-2.83, 6.3, 18.35], [-5.67, 4.51, 18.87], [-1.42, 7.45, 18.87], [-2.84, 8.61, 19.39], [-1.41, 7.01, 20.71], [-4.23, 5.21, 21.19], [-2.84, 8.15, 21.23], [-4.27, 3.44, 21.73], [-2.82, 7.65, 23.05], [-2.83, 5.89, 23.74], [-4.25, 3.0, 23.52], [-5.65, 3.83, 24.41], [-9.92, 8.7, 6.59], [-9.92, 6.91, 7.08], [-0.0, 3.79, 7.16], [1.42, 5.09, 7.5], [-0.0, 3.54, 8.99], [0.0, 1.75, 9.46], [1.42, 4.71, 9.43], [-0.0, 5.85, 9.94], [1.42, 4.25, 11.29], [-9.92, 8.35, 11.8], [0.0, 5.41, 11.8], [-9.92, 6.56, 12.32], [0.0, 4.94, 13.64], [0.0, 3.15, 14.15], [-9.92, 6.09, 14.15], [0.0, 1.36, 14.67], [1.42, 5.62, 15.99], [1.42, 3.83, 16.51], [0.0, 0.89, 16.51], [-9.92, 7.92, 17.03], [0.0, 0.42, 18.35], [0.0, 4.51, 18.87], [-9.92, 7.45, 18.87], [-0.0, 2.73, 19.38], [-9.94, 6.99, 20.74], [1.42, 5.23, 21.2], [-0.0, 2.29, 21.23], [1.4, 3.44, 21.69], [0.01, 1.93, 23.17], [0.05, 0.1, 23.54], [1.44, 3.15, 23.52], [-0.01, 4.18, 24.21], [-1.42, 2.82, 6.59], [-1.42, 1.03, 7.08], [-2.83, 3.79, 7.16], [-1.42, 5.09, 7.5], [-2.84, 3.54, 8.99], [-2.83, 1.75, 9.46], [-1.42, 4.71, 9.43], [-2.83, 5.85, 9.94], [-1.42, 4.25, 11.29], [-1.42, 2.47, 11.8], [-2.83, 5.41, 11.8], [1.42, 6.56, 12.32], [-2.83, 4.94, 13.64], [-2.83, 3.15, 14.15], [1.42, 6.09, 14.15], [0.0, 7.24, 14.67], [-1.42, 5.62, 15.99], [-1.42, 3.83, 16.51], [0.0, 6.77, 16.51], [-1.42, 2.04, 17.03], [0.0, 6.3, 18.35], [-2.83, 4.51, 18.87], [-1.42, 1.57, 18.87], [-2.83, 2.73, 19.38], [-1.41, 1.14, 20.73], [-1.42, 5.24, 21.23], [-2.83, 2.29, 21.22], [-1.41, 3.46, 21.74], [-2.81, 1.84, 23.05], [-0.02, 5.94, 23.59], [-1.45, 3.08, 23.59], [-2.89, 4.07, 24.13], [1.58, 6.13, 47.18], [-0.74, 5.32, 45.94], [-9.01, 9.64, 46.2], [-10.28, 6.94, 45.94], [-2.0, 2.6, 46.2], [0.16, 3.19, 44.42], [-6.93, 10.54, 44.45], [-1.97, 2.45, 42.82], [-10.46, 6.86, 42.83], [-9.05, 9.8, 42.82], [-6.22, 8.33, 42.83], [1.58, 6.12, 41.23], [-8.34, 7.59, 41.23], [-6.22, 8.33, 39.59], [-9.05, 9.8, 39.63], [-10.47, 6.86, 39.59], [-1.97, 2.45, 39.63], [0.16, 3.18, 38.0], [-6.92, 10.53, 38.0], [-1.97, 2.45, 36.37], [-10.47, 6.86, 36.4], [-9.05, 9.8, 36.37], [-0.55, 5.39, 36.4], [1.58, 6.12, 34.77], [-8.34, 7.59, 34.77], [-6.22, 8.33, 33.14], [-9.05, 9.8, 33.17], [-10.47, 6.86, 33.14], [-7.63, 5.39, 33.17], [0.16, 3.18, 31.54], [-6.92, 10.53, 31.54], [-7.6, 5.37, 29.95], [-10.48, 6.85, 30.01], [-9.07, 9.82, 29.98], [-0.62, 5.36, 29.9], [1.51, 6.09, 28.38], [-8.26, 7.62, 28.54], [-0.3, 4.68, 26.29], [-8.98, 9.72, 26.9], [-10.55, 7.28, 26.98], [-1.97, 2.33, 26.7], [-9.88, 5.23, 25.67], [-4.09, 9.07, 47.18], [-6.4, 8.26, 45.94], [-3.34, 6.7, 46.2], [-4.61, 4.0, 45.94], [-7.67, 5.54, 46.2], [-5.51, 6.13, 44.42], [-1.26, 7.6, 44.45], [-7.64, 5.39, 42.82], [-4.8, 3.92, 42.83], [-3.38, 6.86, 42.82], [-0.55, 5.39, 42.83], [-4.09, 9.06, 41.23], [-2.67, 4.65, 41.23], [-0.55, 5.39, 39.59], [-3.38, 6.86, 39.63], [-4.8, 3.92, 39.59], [-7.63, 5.39, 39.63], [-5.51, 6.12, 38.0], [-1.26, 7.59, 38.0], [-7.63, 5.39, 36.37], [-4.8, 3.92, 36.4], [-3.38, 6.86, 36.37], [-6.22, 8.33, 36.4], [-4.09, 9.06, 34.77], [-2.67, 4.65, 34.77], [-0.55, 5.39, 33.14], [-3.38, 6.86, 33.17], [-4.8, 3.92, 33.14], [-1.97, 2.45, 33.17], [-5.51, 6.12, 31.54], [-1.26, 7.59, 31.54], [-1.98, 2.46, 29.87], [-4.78, 3.91, 29.89], [-3.38, 6.85, 29.84], [-6.13, 8.37, 29.99], [-4.07, 9.09, 28.24], [-2.69, 4.62, 28.17], [-6.2, 8.51, 26.5], [-3.79, 6.73, 26.65], [-4.92, 3.95, 26.32], [-7.43, 5.65, 26.85], [-1.36, 7.15, 25.76]], "largest_force_eV_per_A": 0.072}, "notes_on_the_results": {"warnings": ["Alone, the slab of ScAuSn has states deep in its gap, as a face that isn't fully reconstructed does. Its bare levels, the dipole and the work may therefore be far from a real surface's, and so may the line-up where the crystals hardly bond.", "The joined cell has next to no gap in r²SCAN, so the offsets depend on how the states there are filled.", "The joined cell has rearranged, moving an atom of Cu in CuAlO₂ by 1.5 Å, and another search could end elsewhere.", "The crystals have begun to react or mix, and the values include that. These atoms have lost at least half of their shortest bonds to their own crystal, and are bonded to the other: 1 Cu of CuAlO₂ (from O to Au) and 1 Cu of CuAlO₂ (from O to Sn)."]}, "run_times": ["structure search with the learned potential PET-MAD and D3 (244 atoms): 599 s on 16 vCPUs (AMD EPYC).", "r²SCAN+rVV10 potentials and edges of a bulk crystal in our DFT code, 2 runs (3 to 4 atoms): 4 to 5 s each on 16 vCPUs (AMD EPYC).", "HSE06 band edges of a bulk crystal in our DFT code, 2 runs (3 to 4 atoms): 6 to 10 s each on 16 vCPUs (AMD EPYC).", "r²SCAN+rVV10 relaxation of a slab in our DFT code, 3 runs (84 to 244 atoms): 205 to 1,320 s each on 16 vCPUs (AMD EPYC).", "r²SCAN+rVV10 single point of a slab in our DFT code, 3 runs (84 to 244 atoms): 98 to 405 s each on 16 vCPUs (AMD EPYC)."]}